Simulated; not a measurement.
{"formula": "La9Al3O2", "space_group": "P-3m1", "property": "Bader charges", "method": {"name": "r²SCAN, with Bader's analysis of the density", "program": "our DFT code", "known_error": "In our tests on over 100 crystals, our DFT code's and VASP's mean charges of an element differed by 0.01 e in the median, and by about 0.3 e at most, in perchlorates, where our DFT code's match a calculation with all the electrons."}, "notes": ["Sites are numbered by element in the order of the structure's list, and are given only where an element's atoms differ by 0.05 e or more.", "A Bader charge is not an oxidation state: in a salt it's usually smaller, and in an alloy it also counts how the atoms share the space.", "Our own script averages the atoms' charges, and gives any maximum of the density on a bond between two like atoms of a non-metal or metalloid to those atoms.", "Electrons between the atoms, as in an electride, count as an atom's unless the density has a maximum there."], "structure": {"cell": {"a": 7.141, "c": 8.758}, "sites": [["La", "3e", 0.5, 0, 0], ["La", "6i", 0.1682, 0.8318, 0.3327], ["Al", "1a", 0, 0, 0], ["Al", "2d", "1/3", "2/3", 0.6661], ["O", "2d", "1/3", "2/3", 0.1607]], "relaxed_in": "r²SCAN", "starting_structure": "a guess, made by putting other elements into a known structure and scaling its cell"}, "values": {"mean_charges_e": {"La": 0.94, "Al": -1.71, "O": -1.47}, "charges_of_unlike_sites_e": {"La1": 1.08, "La2": 0.87}, "mean_basin_volumes_Å3": {"La": 27.0, "Al": 38.9, "O": 12.0}, "electrons_outside_the_atoms_per_formula_unit": 0.39}, "ground_state": {"method": "r²SCAN", "program": "our DFT code", "energy_above_hull_meV_per_atom": 78, "magnetic_order": "none"}, "notes_on_the_results": {"notes": ["The density has maxima away from the nuclei, whose 0.39 electrons per formula unit belong to no atom."]}, "run_times": {"this_property": ["Our DFT code, r²SCAN single point with Bader charges (14 atoms, 288 k-points): 13 s on 16 vCPUs (AMD EPYC)."]}}